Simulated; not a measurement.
{"film": "amorphous In–Ga–Zn oxide (In:Ga:Zn = 3:1:2)", "defect": "an oxygen vacancy", "series": "Oxygen vacancies in amorphous In–Ga–Zn oxide (In:Ga:Zn = 3:1:2), from site to site", "method": "Plane-wave PAW DFT in our DFT code, at the one k-point (¼, ¼, ¼) and at the film's own fixed lattice. r²SCAN found the structures, with the middle of a smooth cutoff at 330 eV in the searches and then at 540 eV. HSE06, DD-PBE0 and HISS are single points at those structures, at 510 eV. DD-PBE0 has 1/ε∞ = 0.26 of exact exchange, by the film's calculated ε∞, and HISS is a double range-separated hybrid. An even number of electrons was relaxed without spin, and then tested for a lower magnetic state in r²SCAN, but in the hybrids only at saddles with a narrow gap. \"HSE06, relaxed\" is no single point, but has each structure converged again in HSE06. At each charge DFT relaxed starting structures about the site, and for a full shell that stayed there a learned potential proposed more. The lowest form at the site was taken, which needn't be the lowest in the cell. Where hops were searched, it then settled, step by step, into any lower minimum that it reaches with its electrons kept, either over less than 0.2 eV or, if that minimum is no hop away, by a way no higher than its lowest hop. Values are for the settled form unless they say otherwise. A vacancy lies at that O site of the perfect film which is left over when all O are matched to those by the least movement, so it can move while trapped electrons stay on some of the same metals. An ionised one often settles at another site, and its main level then includes that move. Annealing, which wasn't done, would let an ionised one find lower sites and the glass close up further about it, and so raise its levels. A hop moves an O or H by over 1.5 Å to another site, or changes what an H is bonded to. It keeps any trapped electrons at every minimum and saddle on its way, and in r²SCAN has a barrier back of at least 0.15 eV. Its barrier is r²SCAN's highest saddle over the start, with no zero-point energy or correction for images. Where it has several, those within 0.1 eV of that one were tested too, and some lower ones, as where its prefactor is large. Its rate adds the waiting time over any of them that lengthens the wait by a quarter or more in some method. An untested one may still be the slowest. A rate is along that one way, and counts no time in any minimum but the start. A hop's end may fall further. A single hop may be undone, so these aren't the activation energies of diffusion. Climbing-image nudged elastic bands (NEBs) ran towards the likeliest neighbouring minima. A saddle was sought at each hump, and any that converged was relaxed down both sides, until saddles, or NEBs with no hump, joined the two ends, or a few rounds had run. The lowest hops found are given, with each sort of end in turn. Rates are from harmonic transition-state theory with quantum modes and no thermal expansion, times Skodje and Truhlar's tunnelling factor for a parabolic barrier. A prefactor is one saddle's rate divided by exp(−barrier/kT), so it includes the zero-point energy, which the barrier leaves out. Every method's rate has r²SCAN's prefactor, in which any other mode within 15 cm⁻¹ of zero counts as 15. The modes are the whole cell's, at the lower cutoff. Structures and charges are r²SCAN's. In, Ga and Zn count as bonded to O within 2.65, 2.35 and 2.5 Å, and to H within 2.45, 2.2 and 2.25. A bond to O is broken or made if it passes that by 0.15 Å on both sides. Coordinates are in Å from the O, the vacant site, the H or the middle of two H.", "film's_making": "The film is modelled by 7 cubic, periodic and stoichiometric cells of 168 atoms, with no surface and no hydrogen of their own. A learned potential cooled each from a melt, at 10 K/ps from 1,900 to 700 K, at no pressure. 1 more of this film's cells was dropped for beginning to crystallise. r²SCAN relaxed the cells to zero pressure, though a cube keeps a shear stress of about 1 GPa, and aged them: it put a vacancy (neutral, and +2) or a proton at each O, or a hydride beside each metal atom, relaxed, undid that and relaxed again, and kept any form that was over 0.04 eV lower with no O–O or metal–metal bond. A wider search can still find lower ones. A sputtered or ALD film isn't made so, and its structure may differ.", "known_errors": "At 34 sites r²SCAN's search was repeated with twice the effort and another seed. Of their 50 lowest barriers, 37 stayed within 0.05 eV. The rest moved by a median of 24%, and three several-fold, mostly as the defect began in another form. At the full cutoff and with opposite finite differences, 12 hops' r²SCAN prefactors moved by 0.08 of a decade (root mean square; 20%), but the harmonic approximation itself wasn't tested. Converged again in cells eight times as large, in r²SCAN at the lower cutoff, 61 barriers moved by 0.10 eV (root mean square; 12% of their mean), and most where the defect rearranges the film widely. Nine more had saddles whose filled level lay over r²SCAN's conduction edge or within 0.3 eV of it, and at least four of those ionised. Even with their electrons kept at the defect, the nine fell by 25% on average (17% in HSE06 at those structures), and two by over 75%. At the same structures, 31 r²SCAN barriers differed in VASP by 0.05 eV (root mean square; 6%). Against the RPA at the same structures, 36 barriers of defects with H were on average 12% lower in r²SCAN, and 7 to 8% in HSE06 and DD-PBE0, while HISS's scattered by 12%. For 24 of bare vacancies, the root mean square difference was 5% in HSE06 and DD-PBE0, 10% in r²SCAN and 14% in HISS. ", "lab_check": "We found no measured barrier or rate that is known to be this defect's, so these values are unchecked. Models of films' anneals and transistors' drift that were built on like calculations have missed their tests against measurements.", "cell": {"atoms": "In36 Ga12 Zn24 O96", "side_Å": 12.89, "film's_density_g/cm³": 6.19}, "site": "cell 7, site 76 (In2GaZn), an O that was chosen at random, apart from its cell's others", "charges": [{"charge": "+2", "start": {"vacant_O_site_in_the_perfect_film,_which_isn't_the_chosen_one": {"its_metals_(and_how_many_O_each_has)": "Zn at 1.94 Å (4 O), In at 2.07 Å (6 O), In at 2.13 Å (6 O)", "Bader_charge_e": -1.27, "electron's_potential_energy_over_the_mean_at_O_eV": 0.43}}, "search": "20 relaxations at neighbouring places, 30 NEBs and 37 saddles", "hops": [{"hop": "the vacancy moves", "saddles_on_the_way": 1, "film's_change": {"furthest_move": "O by 2.81 Å", "move_over_0.5_Å": "7 O and 1 Zn", "bonds_broken": "3 In–O and 2 Zn–O", "bonds_made": "3 In–O and 4 Zn–O"}, "saddle": {"its_unstable_mode_moves_most": "O", "moving_O's_metals": "In at 2.06 Å (6 O), In at 2.16 Å (5 O), In at 2.20 Å (6 O)", "atoms_within_3.5_Å_of_the_moving_O_xyz": "O 0.00 0.00 0.00; In 1.32 -1.58 -0.02; In -1.62 1.12 -0.88; In -0.15 0.24 2.18; O -1.15 1.91 1.10; O 0.38 -1.51 -2.16; O 1.29 -1.28 2.19; O 1.55 1.57 1.96; In 0.83 2.85 0.52; Zn 0.62 0.20 -3.02; O -2.73 -0.55 -1.38; Zn -1.53 -1.95 -1.91; O 3.15 -0.29 0.25; O -1.99 -0.67 2.68; O -0.76 1.61 -2.91", "imaginary_wavenumber_cm⁻¹": 81}, "end": {"metals_about_the_emptied_site": "In3Zn"}, "end_over_the_start_eV": {"r²SCAN": 0.1, "HSE06": 0.01, "DD-PBE0": 0.0, "HISS": -0.11, "HSE06, relaxed": -0.01}, "barrier_eV": {"r²SCAN": 0.74, "HSE06": 0.72, "DD-PBE0": 0.73, "HISS": 0.73, "HSE06, relaxed": 0.71}, "barrier's_range_across_methods": {"eV": 0.03, "percent_of_their_mean": 4}, "zero-point_change_eV": 0.0, "rates": {"100 °C": {"prefactor_THz": 17.0, "log10_of_the_rate_per_second": {"r²SCAN": 3.2, "HSE06": 3.5, "DD-PBE0": 3.4, "HISS": 3.3, "HSE06, relaxed": 3.6}, "range_in_decades": 0.4}, "250 °C": {"prefactor_THz": 19.0, "log10_of_the_rate_per_second": {"r²SCAN": 6.1, "HSE06": 6.3, "DD-PBE0": 6.3, "HISS": 6.2, "HSE06, relaxed": 6.4}, "range_in_decades": 0.3}, "400 °C": {"prefactor_THz": 20.0, "log10_of_the_rate_per_second": {"r²SCAN": 7.8, "HSE06": 7.9, "DD-PBE0": 7.9, "HISS": 7.8, "HSE06, relaxed": 8.0}, "range_in_decades": 0.2}}}, {"hop": "the vacancy moves", "saddles_on_the_way": 2, "film's_change": {"furthest_move": "O by 2.41 Å", "move_over_0.5_Å": "9 O, 4 Zn and 2 In", "bonds_broken": "4 In–O and 4 Zn–O", "bonds_made": "5 In–O and 3 Zn–O"}, "saddle": {"its_unstable_mode_moves_most": "O", "moving_O's_metals": "Zn at 1.94 Å (4 O), In at 2.00 Å (5 O), In at 2.21 Å (6 O)", "atoms_within_3.5_Å_of_the_moving_O_xyz": "O 0.00 0.00 0.00; Zn -0.49 -1.73 -0.74; In 1.62 1.07 0.50; In -1.88 1.07 0.47; Zn -0.49 -0.78 2.34; O -2.33 -1.21 -0.56; O -0.92 1.10 2.38; O -0.10 -2.57 1.08; O 0.69 2.54 -1.02; O -2.38 1.58 -1.56; O 3.29 -0.29 0.28; In -0.41 1.91 -2.71", "imaginary_wavenumber_cm⁻¹": 98}, "end": {"metals_about_the_emptied_site": "Zn3"}, "end_over_the_start_eV": {"r²SCAN": -0.65, "HSE06": -0.64, "DD-PBE0": -0.64, "HISS": -0.67, "HSE06, relaxed": -0.67}, "barrier_eV": {"r²SCAN": 0.84, "HSE06": 0.93, "DD-PBE0": 0.95, "HISS": 1.1, "HSE06, relaxed": 0.92}, "barrier's_range_across_methods": {"eV": 0.26, "percent_of_their_mean": 27}, "zero-point_change_eV": -0.03, "rates": {"100 °C": {"prefactor_THz": 140.0, "log10_of_the_rate_per_second": {"r²SCAN": 2.8, "HSE06": 1.5, "DD-PBE0": 1.3, "HISS": -0.7, "HSE06, relaxed": 1.7}, "range_in_decades": 3.5}, "250 °C": {"prefactor_THz": 130.0, "log10_of_the_rate_per_second": {"r²SCAN": 6.0, "HSE06": 5.1, "DD-PBE0": 5.0, "HISS": 3.6, "HSE06, relaxed": 5.3}, "range_in_decades": 2.5}, "400 °C": {"prefactor_THz": 130.0, "log10_of_the_rate_per_second": {"r²SCAN": 7.8, "HSE06": 7.1, "DD-PBE0": 7.0, "HISS": 5.9, "HSE06, relaxed": 7.2}, "range_in_decades": 1.9}}}, {"hop": "the vacancy moves", "saddles_on_the_way": 3, "at_the_highest": "a rearrangement on the way", "film's_change": {"furthest_move": "O by 2.49 Å", "move_over_0.5_Å": "9 O, 2 In and 2 Zn", "bonds_broken": "5 In–O, 1 Ga–O and 3 Zn–O", "bonds_made": "4 In–O and 4 Zn–O"}, "saddle": {"its_unstable_mode_moves_most": "O", "moving_O's_metals": "Zn at 1.92 Å (4 O), Zn at 1.99 Å (5 O), In at 2.14 Å (5 O)", "atoms_within_3.5_Å_of_the_moving_O_xyz": "O 0.00 0.00 0.00; Zn -1.50 -1.08 -0.51; Zn 0.79 1.31 -1.28; In 1.65 -0.22 1.35; O 1.64 1.79 0.70; In -1.88 1.96 0.40; O -2.85 0.33 -0.50; O -1.58 -2.40 0.99; O -0.67 2.65 -1.48; O -1.24 -1.69 -2.40; O 2.64 -1.81 0.54; In 0.81 -1.84 -2.62; O 1.26 0.30 -3.04; O -0.88 2.51 2.25", "imaginary_wavenumber_cm⁻¹": 82}, "end": {"metals_about_the_emptied_site": "In2Zn2"}, "end_over_the_start_eV": {"r²SCAN": 0.35, "HSE06": 0.47, "DD-PBE0": 0.49, "HISS": 0.67}, "barrier_eV": {"r²SCAN": 0.93, "HSE06": 1.04, "DD-PBE0": 1.06, "HISS": 1.26, "HSE06, relaxed": 1.0}, "barrier's_range_across_methods": {"eV": 0.33, "percent_of_their_mean": 31}, "zero-point_change_eV": -0.07, "rates": {"100 °C": {"prefactor_THz": 17000.0, "log10_of_the_rate_per_second": {"r²SCAN": 3.6, "HSE06": 2.2, "DD-PBE0": 2.0, "HISS": -0.8, "HSE06, relaxed": 2.7}, "range_in_decades": 4.4}, "250 °C": {"prefactor_THz": 15000.0, "log10_of_the_rate_per_second": {"r²SCAN": 7.2, "HSE06": 6.2, "DD-PBE0": 6.0, "HISS": 4.0, "HSE06, relaxed": 6.5}, "range_in_decades": 3.2}, "400 °C": {"prefactor_THz": 14000.0, "log10_of_the_rate_per_second": {"r²SCAN": 9.1, "HSE06": 8.4, "DD-PBE0": 8.2, "HISS": 6.7, "HSE06, relaxed": 8.7}, "range_in_decades": 2.5}}, "notes": ["At the end, relaxing in HSE06 led to another structure, with a move of 0.8 Å, so that has no value.", "Its prefactor is unusually large, as the modes are much softer at the saddle. The harmonic rate may be too high, or another of its saddles may limit it."]}]}, {"charge": "0", "start": {"vacant_O_site_in_the_perfect_film": {"its_metals_(and_how_many_O_each_has)": "Ga at 1.82 Å (4 O), Zn at 2.05 Å (4 O), In at 2.20 Å (6 O), In at 2.50 Å (6 O)", "Bader_charge_e": -1.3, "electron's_potential_energy_over_the_mean_at_O_eV": -0.08}, "trapped_electrons": {"of_the_highest_filled_level": "Ga with 3 O has 22% (and gains 0.68 e), In with 4 O has 16% (and gains 0.50 e)", "closest_of_those_metals": "Ga–In at 2.64 Å, against 3.50 in the perfect film"}}, "search": "13 relaxations at neighbouring places, 14 NEBs and 16 saddles", "ionising": "It can give electrons to the conduction band. In r²SCAN the lowest such way found has its top 0.39 eV over the start. That is only an upper bound, and has no rate, since the band lies well over its true edge at this k-point. That way is lower than any hop that was found at this charge, so in r²SCAN it would probably ionise first.", "hops": [{"hop": "the vacancy moves", "saddles_on_the_way": 3, "film's_change": {"furthest_move": "O by 3.77 Å", "move_over_0.5_Å": "5 O, 1 In and 1 Zn", "bonds_broken": "2 In–O and 2 Zn–O", "bonds_made": "4 In–O, 1 Ga–O and 2 Zn–O"}, "saddle": {"its_unstable_mode_moves_most": "O", "moving_O's_metals": "In at 2.09 Å (5 O), Zn at 2.13 Å (4 O), In at 2.26 Å (5 O), Ga at 2.27 Å (4 O)", "atoms_within_3.5_Å_of_the_moving_O_xyz": "O 0.00 0.00 0.00; In -1.52 0.04 -1.44; Zn 0.50 1.94 0.73; In 1.79 -0.13 -1.37; Ga -0.49 -0.64 2.12; O 1.74 1.91 -0.67; O 1.26 -1.27 2.19; O -1.57 -2.32 -0.48; O 1.77 -2.15 -0.67; O -1.29 2.67 0.63; In -2.56 1.05 1.39; O -1.17 2.07 -2.17; O -3.27 0.30 -0.45; Zn 0.17 -3.20 -0.96; Ga 2.39 -2.15 1.07", "imaginary_wavenumber_cm⁻¹": 130}, "end": {"trapped_electrons": {"of_the_highest_filled_level": "In with 5 O has 20% (and gains 0.56 e), In with 5 O has 13% (and gains 0.39 e)", "closest_of_those_metals": "In–In at 3.03 Å, against 3.47 in the perfect film"}, "metals_about_the_emptied_site": "In2GaZn"}, "end_over_the_start_eV": {"r²SCAN": -0.51, "HSE06": -0.4, "DD-PBE0": -0.38, "HISS": -0.25}, "barrier_eV": {"r²SCAN": 1.51, "HSE06": 1.68, "DD-PBE0": 1.74, "HISS": 2.06, "HSE06, relaxed": 1.75}, "barrier's_range_across_methods": {"eV": 0.55, "percent_of_their_mean": 32}, "zero-point_change_eV": -0.06, "rates": {"100 °C": {"prefactor_THz": 99.0, "log10_of_the_rate_per_second": {"HSE06": -8.7, "DD-PBE0": -9.5, "HISS": -13.9}, "range_in_decades": 5.2}, "250 °C": {"prefactor_THz": 82.0, "log10_of_the_rate_per_second": {"HSE06": -2.3, "DD-PBE0": -2.9, "HISS": -6.0}, "range_in_decades": 3.7}, "400 °C": {"prefactor_THz": 76.0, "log10_of_the_rate_per_second": {"HSE06": 1.3, "DD-PBE0": 0.8, "HISS": -1.6}, "range_in_decades": 2.9}}, "notes": ["At the saddle, in r²SCAN and relaxed HSE06, the highest filled level lies over the conduction edge or within 0.3 eV of it, so in a larger cell the band may take its electrons.", "At the end, in r²SCAN, the highest filled level lies over the conduction edge or within 0.3 eV of it, so in a larger cell the band may take its electrons.", "At the end, relaxing in HSE06 led to another structure, with a move of 0.5 Å, so that has no value."]}]}], "note_on_the_runs": "A run of rough relaxations has up to four, with the time of all and the steps of the longest.", "run_times": ["rough r²SCAN relaxations of a search, in our DFT code, 10 runs (167 atoms): 68 to 499 s each on 8 vCPUs (AMD EPYC).", "rough r²SCAN bands, with their saddles and descents, in our DFT code, 44 runs (167 atoms): 122 to 2,334 s each on 8 vCPUs (AMD EPYC, Intel Xeon).", "r²SCAN saddle search and single point, in our DFT code, 4 runs (167 atoms): 257 to 407 s each on 8 vCPUs (AMD EPYC, Intel Xeon).", "single points in HSE06, DD-PBE0, HISS, with the search for lower states, in our DFT code, 8 runs (167 atoms): 39 to 105 s each on one H200.", "HSE06 saddle search and single point, in our DFT code, 4 runs (167 atoms): 26 to 39 s each on one H200.", "r²SCAN relaxation and single point, in our DFT code, 5 runs (167 atoms): 176 to 263 s each on 8 vCPUs (AMD EPYC).", "HSE06 relaxation and single point, in our DFT code, 4 runs (167 atoms): 23 to 30 s each on one H200.", "the whole cell's rough r²SCAN force constants, by finite differences, in our DFT code, 5 runs (167 atoms): 180 to 236 s each on one H200.", "the whole cell's rough r²SCAN force constants, by finite differences, in our DFT code, 3 runs (167 atoms): 185 to 238 s each on one H100.", "single points in r²SCAN, HSE06, DD-PBE0, HISS, with the search for lower states, in our DFT code, 4 runs (167 atoms): 42 to 48 s each on one H100."]}